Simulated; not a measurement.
{"formula": "Y6Ru5Cu", "space_group": "Immm", "property": "Bader charges", "method": {"name": "r²SCAN, with Bader's analysis of the density", "program": "our DFT code", "known_error": "In our tests on over 100 crystals, our DFT code's and VASP's mean charges of an element differed by 0.01 e in the median, and by about 0.3 e at most, in perchlorates, where our DFT code's match a calculation with all the electrons."}, "notes": ["Sites are numbered by element in the order of the structure's list, and are given only where an element's atoms differ by 0.05 e or more.", "A Bader charge is not an oxidation state: in a salt it's usually smaller, and in an alloy it also counts how the atoms share the space.", "Our own script averages the atoms' charges, and gives any maximum of the density on a bond between two like atoms of a non-metal or metalloid to those atoms.", "Electrons between the atoms, as in an electride, count as an atom's unless the density has a maximum there."], "values": {"mean_charges_e": {"Y": 1.51, "Ru": -1.6, "Cu": -1.03}, "charges_of_unlike_sites_e": {"Ru1": -1.62, "Ru2": -1.54, "Ru3": -1.65}, "mean_basin_volumes_Å3": {"Y": 14.7, "Ru": 25.5, "Cu": 21.1}}, "structure": {"cell": {"a": 4.821, "b": 6.818, "c": 14.387}, "sites": [["Y", "4g", 0, 0.2446, 0], ["Y", "8l", 0, 0.2532, 0.3312], ["Ru", "2b", 0, 0.5, 0.5], ["Ru", "4i", 0, 0, 0.1656], ["Ru", "4j", 0.5, 0, 0.3344], ["Cu", "2c", 0.5, 0.5, 0]], "relaxed_in": "r²SCAN", "starting_structure": "a guess, made by putting other elements into a known structure and scaling its cell"}, "ground_state": {"method": "r²SCAN", "program": "our DFT code", "energy_above_hull_meV_per_atom": 14, "magnetic_order": "none"}, "run_times": {"this_property": ["Our DFT code, r²SCAN single point with Bader charges (12 atoms, 432 k-points): 23 s on 16 vCPUs (Intel Xeon)."]}}